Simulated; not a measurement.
{"property": "nucleation of a metal on a surface: a small cluster, flat against heaped", "metal": "Re", "atoms": 4, "substrate": "bare GaN(10-10)", "series": ["Re clusters on bare GaN(10-10), by the number of atoms", "Clusters of 4 atoms on bare GaN(10-10), by the metal", "Clusters of 4 Re atoms, by the substrate"], "slab": "The slab was cut from the bulk crystal, with 4 bilayers and a bare, relaxed back. The lowest 2 are held. Its cell has 96 atoms.", "method": "Plane-wave PAW DFT, with a dipole correction, a 2×2 k-mesh and 0.03 eV of Gaussian smearing, from which the energies are extrapolated to none. r²SCAN+rVV10 (cutoff 510 eV) chose the structures. PBEsol (510 eV) and rev-vdW-DF2 (510 eV) relaxed those again wherever they give a value, with no wider search. All are on r²SCAN+rVV10's lattice. HSE06+D3(BJ) (510 eV) gives single points on r²SCAN+rVV10's structures. In the DFT code each final energy had a search for lower electronic states with collinear spins, which doesn't try every magnetic order. There is no spin–orbit, zero-point or thermal term, and no vibrations were calculated. The free atom is in each method's lowest state, which needn't be the real atom's.", "search": "The learned potentials PET-MAD-S v1.6.0 and PET-OMat-S v1.0.0 (with D3) and a third one relaxed 490 random, grown and altered starts, and any that split or came within 4.3 Å of its periodic image was dropped. r²SCAN+rVV10 at 450 eV on a 1×1 k-mesh shifted off Γ began to relax 19 of their low structures, and went on with 7, of which 3 had the full settings. A potential also chose some of the relaxations' steps, but every structure here ends on DFT's own forces (at most 0.06 eV/Å, or 0.08 in the other relaxed methods).", "definitions": "A cluster is heaped if an atom sits on top of others, or stands over 1.2 Å above one and clearly further from the slab, so an upright one counts. Any other is called flat, and can be tilted, puckered or even three-dimensional. Either may be a saddle. One under which a bond of the slab has parted counts apart, as reacted. Reactions, alloying and defects weren't searched for. But for their difference, the energies are of the lower of flat and heaped, and a positive binding is a gain.", "known_errors": "This method missed our own marks against measurements. In r²SCAN+rVV10, dimers' binding on metals had a median error of 47% (0.09 eV; always guessing the measured median gives 34%), too strong in 6 of 14, with the right sign in 10 of 11 changes over 0.1 eV. Lone atoms' binding, nearly all on metals, had a median error of 26% (0.53 eV; always guessing the measured median gives 15%), too strong in 21 of 26, with the right sign in 48 of 62 changes over 0.1 eV. Whether the flat cluster of six is the lower gave the observed wetting in 50 of 59 pairs, and wrongly said 'wets' in 9 and 'does not wet' in 0, while guessing that metals alone are wetted gets 50. No nitride, silica or passivated face was among these. A search of twice the effort from another seed, on 25 random pairs of this sort, ended over 0.1 eV lower for 8 of 129 structures and as much higher for 1 (by at most 1.2 eV, or 11% of that one's binding against free atoms). It found 6 forms that the first hadn't, and missed 3. With a denser mesh (and a metal one layer thicker) or a wider sheet, the binding per atom of 12 clusters of four against free atoms moved by at most 0.09 eV (2%). Heaped less flat moved by at most 0.11 eV (10% of its mean size), but for one case whose new search missed the lowest heap, by 2.0 eV.", "doubts": ["Some of these results are doubtful; see the notes after them."], "energies_eV": {"heaped less flat, for the whole cluster (positive if flat is lower)": {"r²SCAN+rVV10": 0.79, "PBEsol": 0.44, "rev-vdW-DF2": 0.36, "HSE06+D3(BJ)": 0.54}, "binding per atom, against lone adatoms": {"r²SCAN+rVV10": 1.8, "PBEsol": 1.76, "rev-vdW-DF2": 1.61, "HSE06+D3(BJ)": 1.7}, "binding of the last atom, against a lone adatom": {"r²SCAN+rVV10": 2.73, "PBEsol": 2.82, "rev-vdW-DF2": 2.63}, "energy per atom over the bulk metal": {"r²SCAN+rVV10": 2.89, "PBEsol": 3.02, "rev-vdW-DF2": 2.79}, "binding per atom, against free atoms": {"r²SCAN+rVV10": 5.07, "PBEsol": 5.77, "rev-vdW-DF2": 5.3, "HSE06+D3(BJ)": 4.56}, "binding against two clusters, of 2 and 2 atoms": {"r²SCAN+rVV10": 2.29, "PBEsol": 2.58, "rev-vdW-DF2": 2.08, "HSE06+D3(BJ)": 1.78}}, "agreement_on_the_sign": {"heaped less flat, for the whole cluster (positive if flat is lower)": "all 4 methods agree", "binding per atom, against lone adatoms": "all 4 methods agree"}, "structures_in_r²SCAN+rVV10": {"surface_cell_ang": [[10.85, 0.0], [-4.94, 9.09]], "flat": {"shape": "planar", "raised_atoms": 0, "distances_between_neighbours_ang": [2.33, 2.33, 2.43, 2.43, 2.48], "each_atom's_nearest_in_the_slab_ang": ["N 1.88", "N 1.88", "Ga 2.73, Ga 2.74", "Ga 2.74, Ga 2.74, N 3.09"], "heights_over_the_clean_slab's_highest_atom_but_H_ang": [1.62, 1.62, 2.37, 2.11], "largest_move_of_a_slab_atom_but_H_ang": 0.47, "bader_charge_e": 0.71, "atoms'_Hirshfeld_moments_muB": [0.6, 0.6, 0.0, -1.3], "moment_of_the_cell_muB": 0.0, "highest_filled_and_lowest_empty_level_on_the_mesh_from_the_vacuum_eV": [-4.57, -3.91], "binding_within_the_cluster_lifted_off_and_frozen_eV": 10.84, "binding_of_that_frozen_cluster_to_the_slab_eV": 9.42, "distance_to_its_periodic_image_ang": 6.5, "atoms_from_its_middle_ang": ["Re 1.12 0.54 -0.31", "Re -1.07 -0.64 -0.31", "Re 0.89 -1.65 0.44", "Re -0.94 1.74 0.18"], "nearest_slab_atoms_ang": ["N 1.62 0.42 -2.11", "N -1.23 -1.12 -2.12", "Ga -0.15 -2.84 -1.78", "Ga -2.72 1.76 -1.90", "Ga 2.48 -1.42 -1.78", "Ga 0.01 3.25 -1.90", "Ga -0.13 0.25 -3.01", "N -1.03 1.91 -2.91", "Ga -3.02 -1.34 -2.85", "Ga 2.77 1.81 -2.85"]}, "heaped": {"shape": "planar", "raised_atoms": 1, "distances_between_neighbours_ang": [2.28, 2.29, 2.31, 2.35, 3.0, 3.25], "each_atom's_nearest_in_the_slab_ang": ["N 1.94", "N 1.93", "Ga 3.34", "Ga 2.57, Ga 2.87"], "heights_over_the_clean_slab's_highest_atom_but_H_ang": [1.55, 1.75, 3.16, 2.29], "largest_move_of_a_slab_atom_but_H_ang": 0.53, "bader_charge_e": 0.76, "atoms'_Hirshfeld_moments_muB": [-0.3, 0.7, -0.1, -0.3], "moment_of_the_cell_muB": 0.0, "highest_filled_and_lowest_empty_level_on_the_mesh_from_the_vacuum_eV": [-4.38, -3.62], "binding_within_the_cluster_lifted_off_and_frozen_eV": 11.88, "binding_of_that_frozen_cluster_to_the_slab_eV": 7.6, "distance_to_its_periodic_image_ang": 7.5, "atoms_from_its_middle_ang": ["Re -1.23 0.91 -0.64", "Re 1.05 1.05 -0.44", "Re -0.93 -0.72 0.97", "Re 1.11 -1.23 0.10"], "nearest_slab_atoms_ang": ["N 1.68 1.50 -2.20", "N -1.13 0.01 -2.35", "Ga -0.10 -1.70 -2.12", "Ga 2.60 -0.31 -2.17", "Ga -2.64 2.88 -1.93", "Ga -0.02 1.36 -3.23", "Ga -2.91 -0.20 -3.09", "N -0.94 3.04 -3.11", "N 1.54 -1.54 -3.17"]}}, "states_in_HSE06+D3(BJ)": {"flat": {"moment_of_the_cell_muB": 0.0, "highest_filled_and_lowest_empty_level_on_the_mesh_from_the_vacuum_eV": [-4.67, -3.51]}, "heaped": {"moment_of_the_cell_muB": 0.0, "highest_filled_and_lowest_empty_level_on_the_mesh_from_the_vacuum_eV": [-4.5, -3.21]}, "clean slab": {"band_edges_from_the_vacuum_on_a_2x2_mesh_through_Gamma_eV": [-6.27, -3.46]}, "D3's_part_of_heaped_less_flat_which_can_jump_with_coordination_eV": -0.17}, "lone_adatom": {"binding_against_the_free_atom_eV": {"r²SCAN+rVV10": 3.26, "PBEsol": 4.0, "rev-vdW-DF2": 3.68, "HSE06+D3(BJ)": 2.86}, "in_r²SCAN+rVV10": {"each_atom's_nearest_in_the_slab_ang": ["N 1.88, N 1.88"], "heights_over_the_clean_slab's_highest_atom_but_H_ang": [1.1], "largest_move_of_a_slab_atom_but_H_ang": 0.64, "bader_charge_e": 0.79, "atoms'_Hirshfeld_moments_muB": [0.9], "moment_of_the_cell_muB": 1.0, "highest_filled_and_lowest_empty_level_on_the_mesh_from_the_vacuum_eV": [-5.08, -4.2]}}, "free_atom's_unpaired_electrons": {"r²SCAN+rVV10": 5.0, "PBEsol": 5.0, "rev-vdW-DF2": 5.0, "HSE06+D3(BJ)": 5.0}, "bulk_metal_cohesive_energy_eV": {"r²SCAN+rVV10": 7.96, "PBEsol": 8.79, "rev-vdW-DF2": 8.08}, "clean_slab_in_r²SCAN+rVV10": {"band_edges_from_the_vacuum_on_a_2x2_mesh_through_Gamma_eV": [-5.87, -3.91]}, "other_runs": "Those of the lone adatom, the clean slab and the other references are in this pair's record of two atoms, and each smaller cluster's in its own.", "notes_on_the_results": {"doubts": ["With 1 and 2 Re a reacted structure lies lower in r²SCAN+rVV10, so the intact ones that the energies use are only metastable.", "The program questioned the state or energy of the flat cluster in HSE06+D3(BJ) (dispersion_reference_change) and the heaped cluster in HSE06+D3(BJ) (dispersion_reference_change)."]}, "run_times": ["relaxations with a learned potential, and not DFT, 5 runs (100 atoms): 1 to 26 s each on one shared H100.", "search for a cluster's structures on the learned potential PET-MAD-S v1.6.0 (100 atoms): 581 s on 8 vCPUs (AMD EPYC).", "search for a cluster's structures on the learned potential PET-OMat-S v1.0.0 (100 atoms): 553 s on 8 vCPUs (Intel Xeon).", "r²SCAN+rVV10 points of a first look at a cluster, in the DFT code, 10 runs (100 atoms): 16 to 23 s each on one H100.", "r²SCAN+rVV10 points of a first look at a cluster (first steps chosen on PET-OMat-S v1.0.0, corrected to them), in the DFT code, 7 runs (100 atoms): 22 to 27 s each on one H100.", "r²SCAN+rVV10 points of a first look at a cluster (first steps chosen on PET-MAD-S v1.6.0, corrected to them), in the DFT code, 2 runs (100 atoms): 27 to 28 s each on one H100.", "r²SCAN+rVV10 points that relax a cluster (first steps chosen on PET-OMat-S v1.0.0, corrected to them), in the DFT code, 3 runs (100 atoms): 38 to 48 s each on one H100.", "r²SCAN+rVV10 points that relax a cluster, in the DFT code, 3 runs (100 atoms): 9 to 13 s each on one H100.", "r²SCAN+rVV10 points that relax a cluster (first steps chosen on PET-MAD-S v1.6.0, corrected to them), in the DFT code (100 atoms): 36 s on one H100.", "r²SCAN+rVV10 points that relax a cluster, with the search for lower states, in the DFT code, 2 runs (100 atoms): 26 to 27 s each on one H100.", "r²SCAN+rVV10 points that relax a cluster, with the search for lower states (first steps chosen on PET-MAD-S v1.6.0, corrected to them), in the DFT code (100 atoms): 49 s on one H100.", "PBEsol points that relax a cluster, with the search for lower states, in the DFT code (100 atoms): 22 s on one H100.", "rev-vdW-DF2 points that relax a cluster, with the search for lower states, in the DFT code (100 atoms): 25 s on one H100.", "HSE06+D3(BJ) single point of a cluster on its slab, with the search for lower states, in the DFT code, 2 runs (100 atoms): 72 to 107 s each on one H100.", "r²SCAN+rVV10 single points of a cluster lifted off its slab, with the search for lower states, in the DFT code, 2 runs (4 atoms): 17 to 18 s each on one H100.", "PBEsol points that relax a cluster, with the search for lower states (first steps chosen on PET-MAD-S v1.6.0, corrected to them), in the DFT code (100 atoms): 35 s on one H100.", "rev-vdW-DF2 points that relax a cluster, with the search for lower states (first steps chosen on PET-MAD-S v1.6.0, corrected to them), in the DFT code (100 atoms): 46 s on one H100."]}